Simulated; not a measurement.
{"formula": "IrPtAl2", "space_group": "P4/mmm", "property": "Bader charges", "method": {"name": "r²SCAN, with Bader's analysis of the density", "program": "our DFT code", "known_error": "In our tests on over 100 crystals, our DFT code's and VASP's mean charges of an element differed by 0.01 e in the median, and by about 0.3 e at most, in perchlorates, where our DFT code's match a calculation with all the electrons."}, "notes": ["A Bader charge is not an oxidation state: in a salt it's usually smaller, and in an alloy it also counts how the atoms share the space.", "Our own script averages the atoms' charges, and gives any maximum of the density on a bond between two like atoms of a non-metal or metalloid to those atoms.", "Electrons between the atoms, as in an electride, count as an atom's unless the density has a maximum there.", "The values leave out spin–orbit coupling."], "caution": "The crystal's structure or ground state is in some doubt; see the notes after the results.", "structure": {"cell": {"a": 3.107, "c": 5.771}, "sites": [["Pt", "1a", 0, 0, 0], ["Ir", "1b", 0, 0, 0.5], ["Al", "2h", 0.5, 0.5, 0.2531]], "relaxed_in": "r²SCAN", "starting_structure": "a guess, made by putting other elements into a structure that a learned potential had relaxed, and scaling its cell"}, "values": {"mean_charges_e": {"Ir": -2.33, "Pt": -2.13, "Al": 2.23}, "mean_basin_volumes_Å3": {"Pt": 23.1, "Ir": 23.6, "Al": 4.5}}, "ground_state": {"method": "r²SCAN", "program": "our DFT code", "energy_above_hull_meV_per_atom": 89, "magnetic_order": "antiferromagnetic", "kind_of_order_is_decided_in_this_method": false}, "notes_on_the_results": {"notes": ["The remaining notes are on the crystal's structure and ground state.", "The magnetic order is undecided, since the lowest states are too close to rank with confidence. DFT often gives a metal weak moments that the real one lacks, so this one's may not be real."]}, "run_times": {"this_property": ["Our DFT code, r²SCAN single point with Bader charges (8 atoms, 1,800 k-points, spin-polarised): 20 s on 16 vCPUs (AMD EPYC)."]}}